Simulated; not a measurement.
{"material": "I4/mmm MoSi₂(001) on P2₁3 ZrOS(110)", "family": "metals on semiconductors and insulators", "design": {"substrate": "ZrOS", "film": "MoSi2", "fit": 1}, "method": "One abrupt interface between two stoichiometric slabs in vacuum, at 0 K, with the film strained to the substrate. Indices are on the axes of each space group's standard setting. Each crystal was relaxed beforehand in r²SCAN+rVV10 in VASP. The learned potential PET-MAD ranked its faces and endings, and with D3 chose the arrangement, and but for magnetic metals and some other magnets set the film's thinning and inner displacements and each slab's far face, which DFT holds as they are. r²SCAN+rVV10 in our DFT code (PAW, 480 eV, dipole correction) relaxed up to 6 Å on each side of the interface, and the same atoms of each slab alone, for up to three pairs of endings. The values are those of the pair with the highest work of separation less the cost of its two cuts, which is the potential's less what the bare slabs gain in DFT. Band edges are those of the unstrained bulk crystals in HSE06, plus any spin–orbit shift from r²SCAN in VASP, lined up by the atoms' potentials in each slab's middle, and followed to the interface along any field there.", "check_against_measurements": {"summary": "The barriers were compared with published measurements on 249 pairs, whatever face was measured and with a pair's two barriers related by its measured gap, and were 0.45 eV off for electrons and 0.53 for holes (root mean square), with the largest misses on wide gaps. Their differences between two substrates under one metal beat predicting none, though for electrons only narrowly without the gaps of over 5 eV, but those between two metals on one substrate didn't: they were 0.44 eV off against 0.38, though 70% of those measured at 0.2 eV or more had the right sign. The works were compared with those of 62 pairs, mostly from liquid drops on ceramics or glass and then raised by 28% (the median by which the solid metals' calculated surface energies exceed their liquids' measured surface tensions), and were 0.76 J/m² too high on average, most of all on nitrides, SiC and diamond, and their differences were worse than predicting none (1.04 against 0.54 J/m²). The dipole is unchecked. Where two metals' barriers were calculated to differ by 0.65 eV or more, the measured difference was typically a third of that, so a ranking of metals is the calculation's, and may not hold in real contacts. The 25 electron barriers that were calculated at 0.6 eV or less, with 1.5 eV or more for holes, were 0.5 eV too low on average. About a fifth of the library was added after this comparison: most of its magnets, ordered alloys and semimetals, every crystal of over 24 atoms, and those with Pr, Nd or a noble gas. Eleven electron barriers with those metals, seven of them Cr's, were then 0.77 eV off, or 0.43 without Cr on BN, which was 2.2 eV too low. Three more were stopped unfinished.", "properties": {"electron barrier": {"bar": "missed, with an error in a change of substrate of 0.63 eV, against a bar of 0.40 and 1.31 for predicting no change", "least_change_taken_as_resolved": "0.65 eV"}, "hole barrier": {"bar": "missed, with an error in a change of substrate of 0.80 eV, against a bar of 0.40 and 1.71 for predicting no change", "least_change_taken_as_resolved": "0.8 eV"}}, "failed": {"a barrier's change between two metals on one substrate": "an error of 0.44 eV, against a bar of 0.40 and 0.38 for predicting no change", "work of separation": "an error in a change of 1.04 J/m², against a bar of 0.45 and 0.54 for predicting no change"}}, "known_limit": "Against measurements of liquid metals on crystals with a gap, this method's works of separation did worse than predicting no change. They are those of ideal, clean faces, and can be many times the measured ones, above all on diamond, SiC and nitrides.", "warnings": ["Nothing tests how far the two crystals would react in time, or whether this interface could be grown. Other faces, endings or oxygen contents can give very different values."], "substrate": {"formula": "ZrOS", "space_group": "P2_13", "lattice_lengths_A": [5.708, 5.708, 5.708], "face": "(110)", "cells_in_the_ending": 1, "outer_planes_before_relaxing": "S, ZrOS at 0.7 Å, ZrO at 1.3 Å, ZrO at 2.0 Å", "on_the_relaxed_bare_face": "each element's outermost atom lies at a depth of 0.0 Å for S, 0.8 Å for O and 1.0 Å for Zr", "hse06_gap_eV": 3.48, "r2scan_rvv10_gap_without_spin_orbit_coupling_eV": 2.82, "spin_orbit_coupling_included": true, "bare_ionisation_energy_eV": 7.02, "bare_electron_affinity_eV": 3.53}, "film": {"formula": "MoSi2", "space_group": "I4/mmm", "lattice_lengths_A": [3.198, 3.198, 7.817], "face": "(001)", "cells_in_the_ending": 1, "outer_planes_before_relaxing": "Si, Mo at 1.3 Å, Si at 2.6 Å", "on_the_relaxed_bare_face": "each element's outermost atom lies at a depth of 0.0 Å for Si and 1.2 Å for Mo", "note": "The lattice lengths are the unstrained crystal's, and the bare levels the strained film's.", "bare_work_function_eV": 4.62}, "fit": "9 cells of MoSi₂(001) on 2 of ZrOS(110), with [1-30] along [1-11], in 92.2 Å² and 201 atoms; the film is strained by +3.0% and −2.8% in the plane and +0.4% along its normal", "values": {"electron_barrier_eV": 0.79, "hole_barrier_eV": 2.69, "work_of_separation_J_per_m2": 1.21, "shortest_distance_across_A": 1.75, "interface_dipole_eV": 0.29}, "standard_errors": {}, "definitions": {"electron_barrier_eV": "The substrate's conduction edge less the Fermi level.", "hole_barrier_eV": "The Fermi level less the substrate's valence edge.", "work_of_separation_J_per_m2": "The energy to part the interface into two relaxed slabs, with the film still strained.", "shortest_distance_across_A": "The shortest distance between an atom of the substrate and one of the film.", "interface_dipole_eV": "How far joining raises the film's levels against the substrate's, from where a common vacuum level puts them."}, "search": ["the learned potential PET-MAD, with D3's dispersion, relaxed 32 placings, and has a work of separation of 1.37 J/m² for this one", "ZrOS ends, before relaxing and in one cell of its face, in S, ZrOS at 0.7 Å, ZrO at 1.3 Å, ZrO at 2.0 Å", "MoSi₂ ends, before relaxing and in one cell of its face, in Si, Mo at 1.3 Å, Si at 2.6 Å"], "other_endings": [], "bonding": "shortest distance across 1.75 Å (Si–O, the film's atom first); contacts within 1.17 times their covalent radii and 0.7 Å of both atoms' shortest: Si–O 2.2 per nm² at 1.75–1.78 Å, Si–S 4.3 per nm² at 2.13–2.43 Å, Si–Zr 4.3 per nm² at 2.57–3.20 Å, Mo–S 1.1 per nm² at 2.65 Å", "structure": {"cell_A": [[5.708, 8.072, 0.0], [-5.708, 8.072, 0.0], [0.0, 0.0, 44.8]], "symbols": "S Zr O S Zr O O Zr Zr O S S S Zr O S Zr O O Zr Zr O S S S Zr O S Zr O O Zr Zr O S S S Zr O S Zr O O Zr Zr O S S S Zr O S Zr O O Zr Zr O S S S Zr O S Zr O O Zr Zr O S S S Zr O S Zr O O Zr Zr O S S S Zr O S Zr O O Zr Zr O S S S Zr O S Zr O O Zr Zr O S S S Zr O S Zr O O Zr Zr O S S Si Mo Si Si Mo Si Si Mo Si Si Mo Si Si Mo Si Si Mo Si Si Mo Si Si Mo Si Si Mo Si Si Mo Si Si Mo Si Si Mo Si Si Mo Si Si Mo Si Si Mo Si Si Mo Si Si Mo Si Si Mo Si Si Mo Si Si Mo Si Si Mo Si Si Mo Si Si Mo Si Si Mo Si Si Mo Si Si Mo Si Si Mo Si", "substrate_atoms": 120, "positions_from_the_learned_potential_A": [[-0.58, 14.38, 6.78], [-0.98, 8.59, 7.8], [2.35, 5.16, 7.55], [0.27, 2.59, 7.27], [-1.86, 12.12, 8.11], [-2.5, 10.06, 8.09], [0.64, 8.05, 8.82], [1.07, 5.97, 8.82], [-3.89, 9.58, 9.53], [-0.54, 12.88, 9.49], [3.31, 7.42, 9.58], [2.39, 4.02, 10.22], [-0.5, 10.1, 10.83], [-1.0, 12.71, 11.54], [-3.4, 9.34, 11.54], [0.48, 6.72, 11.54], [-1.83, 8.07, 12.11], [3.39, 6.05, 12.3], [0.54, 4.04, 12.79], [1.02, 2.02, 12.99], [1.83, 5.48, 13.56], [-0.54, 8.84, 13.56], [-2.38, 11.44, 13.56], [-3.33, 8.07, 14.23], [-0.47, 14.13, 14.91], [-1.02, 8.64, 15.58], [2.31, 5.29, 15.58], [0.47, 2.69, 15.58], [-1.83, 12.11, 16.15], [-2.31, 10.09, 16.34], [-5.17, 8.07, 16.83], [1.02, 6.05, 17.02], [-3.88, 9.52, 17.59], [-0.54, 12.87, 17.59], [3.33, 7.4, 17.59], [2.38, 4.04, 18.26], [-0.47, 10.09, 18.94], [-1.02, 12.68, 19.61], [-3.39, 9.33, 19.61], [0.47, 6.72, 19.61], [-1.83, 8.07, 20.18], [3.39, 6.05, 20.38], [0.54, 4.04, 20.87], [1.04, 2.03, 21.01], [1.82, 5.48, 21.56], [-0.54, 8.82, 21.63], [-2.37, 11.42, 21.65], [-3.37, 8.09, 22.34], [-0.54, 14.11, 23.01], [-1.12, 8.69, 23.59], [2.25, 5.26, 23.58], [0.5, 2.72, 23.67], [-1.87, 12.17, 24.24], [-2.23, 10.16, 24.57], [-5.34, 8.06, 25.04], [0.93, 6.08, 24.94], [-3.95, 9.54, 25.55], [-0.7, 12.83, 25.89], [3.09, 7.29, 25.66], [2.17, 4.21, 26.26], [-0.58, 6.31, 6.78], [4.73, 8.59, 7.8], [-3.36, 5.16, 7.55], [0.27, 10.66, 7.27], [-1.86, 4.04, 8.11], [3.21, 10.06, 8.09], [-5.07, 8.05, 8.82], [1.07, 14.04, 8.82], [1.82, 9.58, 9.53], [-0.54, 4.8, 9.49], [-2.39, 7.42, 9.58], [2.39, 12.09, 10.22], [-0.5, 2.03, 10.83], [-1.0, 4.63, 11.54], [2.31, 9.34, 11.54], [0.48, 14.79, 11.54], [3.88, 8.07, 12.11], [-2.31, 6.05, 12.3], [0.54, 12.11, 12.79], [1.02, 10.09, 12.99], [-3.88, 5.48, 13.56], [-0.54, 0.76, 13.56], [3.33, 11.44, 13.56], [2.38, 8.07, 14.23], [-0.47, 6.05, 14.91], [4.69, 8.64, 15.58], [-3.39, 5.29, 15.58], [0.47, 10.76, 15.58], [-1.83, 4.04, 16.15], [3.39, 10.09, 16.34], [0.54, 8.07, 16.83], [1.02, 14.13, 17.02], [1.83, 9.52, 17.59], [-0.54, 4.8, 17.59], [-2.38, 7.4, 17.59], [2.38, 12.11, 18.26], [-0.47, 2.02, 18.94], [-1.02, 4.61, 19.61], [2.31, 9.33, 19.61], [0.47, 14.8, 19.61], [3.88, 8.07, 20.18], [-2.31, 6.05, 20.38], [0.54, 12.11, 20.87], [1.02, 10.09, 21.02], [1.82, 13.56, 21.6], [-0.53, 0.78, 21.63], [3.32, 11.43, 21.66], [2.36, 8.09, 22.37], [-0.53, 6.06, 22.92], [4.71, 8.63, 23.59], [-3.4, 5.31, 23.64], [0.44, 10.78, 23.62], [-1.79, 4.06, 24.15], [3.56, 10.07, 24.48], [0.3, 8.08, 24.96], [0.97, 14.1, 25.08], [1.77, 9.46, 25.4], [-0.63, 5.06, 25.9], [-2.5, 7.44, 25.63], [2.24, 11.96, 26.01], [-2.07, 8.01, 38.02], [-4.3, 8.45, 36.77], [-2.07, 8.01, 35.52], [0.14, 7.56, 34.22], [-2.08, 8.01, 32.94], [-4.29, 8.45, 31.66], [-2.06, 8.03, 30.35], [-4.31, 8.44, 29.12], [-2.13, 7.9, 27.8], [0.46, 9.8, 38.02], [-1.76, 10.25, 36.77], [0.46, 9.8, 35.52], [2.68, 9.35, 34.22], [0.46, 9.8, 32.94], [-1.75, 10.25, 31.63], [0.45, 9.77, 30.32], [-1.75, 10.24, 29.02], [0.45, 9.86, 27.74], [3.0, 11.59, 38.02], [0.78, 12.04, 36.77], [3.0, 11.59, 35.52], [-0.49, 3.07, 34.22], [3.0, 11.59, 32.94], [0.76, 12.04, 31.67], [3.0, 11.6, 30.44], [0.8, 12.04, 29.19], [3.0, 11.64, 27.98], [-0.17, 5.31, 38.02], [-2.39, 5.76, 36.77], [-0.17, 5.32, 35.52], [2.05, 4.87, 34.22], [-0.17, 5.32, 32.94], [-2.38, 5.78, 31.67], [-0.13, 5.32, 30.3], [-2.41, 5.77, 29.17], [-0.48, 5.19, 27.64], [2.37, 7.11, 38.02], [0.14, 7.56, 36.77], [2.36, 7.11, 35.52], [4.58, 6.66, 34.22], [2.36, 7.11, 32.94], [0.14, 7.55, 31.63], [2.35, 7.09, 30.33], [0.15, 7.53, 29.0], [2.49, 7.22, 27.81], [4.9, 8.9, 38.02], [2.68, 9.35, 36.77], [4.9, 8.9, 35.52], [-4.3, 8.45, 34.22], [4.9, 8.9, 32.94], [2.67, 9.34, 31.66], [4.89, 8.91, 30.38], [2.68, 9.38, 29.09], [4.89, 8.91, 27.88], [1.73, 2.62, 38.02], [-0.49, 3.07, 36.77], [1.73, 2.62, 35.52], [-1.76, 10.25, 34.22], [1.73, 2.63, 32.94], [-0.48, 3.08, 31.66], [1.76, 2.64, 30.37], [-0.51, 3.07, 29.11], [1.64, 2.56, 27.91], [-1.44, 12.49, 38.02], [2.05, 4.87, 36.77], [-1.44, 12.49, 35.52], [0.78, 12.04, 34.22], [-1.44, 12.49, 32.94], [2.05, 4.87, 31.63], [-1.47, 12.48, 30.3], [2.07, 4.86, 28.92], [-1.1, 12.63, 27.6], [1.1, 14.28, 38.02], [4.58, 6.66, 36.77], [1.1, 14.28, 35.52], [-2.39, 5.76, 34.22], [1.1, 14.29, 32.94], [4.58, 6.65, 31.65], [1.1, 14.29, 30.39], [4.6, 6.67, 29.12], [1.13, 14.31, 27.85]], "relaxed_positions_A": [[-0.58, 14.38, 6.78], [-0.98, 8.59, 7.8], [2.35, 5.16, 7.55], [0.27, 2.59, 7.27], [-1.86, 12.12, 8.11], [-2.5, 10.06, 8.09], [0.64, 8.05, 8.82], [1.07, 5.97, 8.82], [-3.89, 9.58, 9.53], [-0.54, 12.88, 9.49], [3.31, 7.42, 9.58], [2.39, 4.02, 10.22], [-0.5, 10.1, 10.83], [-1.0, 12.71, 11.54], [-3.4, 9.34, 11.54], [0.48, 6.72, 11.54], [-1.83, 8.07, 12.11], [3.39, 6.05, 12.3], [0.54, 4.04, 12.79], [1.02, 2.02, 12.99], [1.83, 5.48, 13.56], [-0.54, 8.84, 13.56], [-2.38, 11.44, 13.56], [-3.33, 8.07, 14.23], [-0.47, 14.13, 14.91], [-1.02, 8.64, 15.58], [2.31, 5.29, 15.58], [0.47, 2.69, 15.58], [-1.83, 12.11, 16.15], [-2.31, 10.09, 16.34], [-5.17, 8.07, 16.83], [1.02, 6.05, 17.02], [-3.88, 9.52, 17.59], [-0.54, 12.87, 17.59], [3.33, 7.4, 17.59], [2.38, 4.04, 18.26], [-0.47, 10.09, 18.94], [-1.02, 12.68, 19.61], [-3.39, 9.33, 19.61], [0.47, 6.72, 19.61], [-1.83, 8.07, 20.18], [3.39, 6.05, 20.38], [0.54, 4.04, 20.87], [1.04, 2.02, 21.05], [1.84, 5.46, 21.6], [-0.54, 8.84, 21.63], [-2.38, 11.42, 21.63], [-3.35, 8.08, 22.32], [-0.53, 14.07, 23.0], [-1.08, 8.71, 23.65], [2.27, 5.24, 23.58], [0.49, 2.69, 23.67], [-1.85, 12.14, 24.31], [-2.26, 10.15, 24.54], [-5.28, 8.02, 24.93], [1.0, 6.11, 24.96], [-3.98, 9.54, 25.64], [-0.67, 12.82, 25.94], [3.24, 7.27, 25.62], [2.19, 4.25, 26.26], [-0.58, 6.31, 6.78], [4.73, 8.59, 7.8], [-3.36, 5.16, 7.55], [0.27, 10.66, 7.27], [-1.86, 4.04, 8.11], [3.21, 10.06, 8.09], [-5.07, 8.05, 8.82], [1.07, 14.04, 8.82], [1.82, 9.58, 9.53], [-0.54, 4.8, 9.49], [-2.39, 7.42, 9.58], [2.39, 12.09, 10.22], [-0.5, 2.03, 10.83], [-1.0, 4.63, 11.54], [2.31, 9.34, 11.54], [0.48, 14.79, 11.54], [3.88, 8.07, 12.11], [-2.31, 6.05, 12.3], [0.54, 12.11, 12.79], [1.02, 10.09, 12.99], [-3.88, 5.48, 13.56], [-0.54, 0.76, 13.56], [3.33, 11.44, 13.56], [2.38, 8.07, 14.23], [-0.47, 6.05, 14.91], [4.69, 8.64, 15.58], [-3.39, 5.29, 15.58], [0.47, 10.76, 15.58], [-1.83, 4.04, 16.15], [3.39, 10.09, 16.34], [0.54, 8.07, 16.83], [1.02, 14.13, 17.02], [1.83, 9.52, 17.59], [-0.54, 4.8, 17.59], [-2.38, 7.4, 17.59], [2.38, 12.11, 18.26], [-0.47, 2.02, 18.94], [-1.02, 4.61, 19.61], [2.31, 9.33, 19.61], [0.47, 14.8, 19.61], [3.88, 8.07, 20.18], [-2.31, 6.05, 20.38], [0.54, 12.11, 20.87], [1.01, 10.09, 21.06], [1.83, 13.54, 21.64], [-0.53, 0.76, 21.62], [3.33, 11.43, 21.64], [2.37, 8.07, 22.32], [-0.51, 6.05, 22.94], [4.7, 8.63, 23.62], [-3.38, 5.29, 23.62], [0.46, 10.77, 23.67], [-1.76, 4.05, 24.2], [3.5, 10.07, 24.42], [0.41, 8.1, 24.94], [0.99, 14.1, 25.09], [1.84, 9.44, 25.6], [-0.55, 5.11, 25.94], [-2.46, 7.42, 25.61], [2.29, 12.0, 26.03], [-2.03, 8.07, 38.06], [-4.25, 8.52, 36.82], [-2.03, 8.07, 35.57], [0.18, 7.62, 34.26], [-2.03, 8.07, 32.99], [-4.26, 8.52, 31.7], [-2.02, 8.08, 30.37], [-4.24, 8.47, 29.15], [-2.09, 7.96, 27.8], [0.5, 9.87, 38.06], [-1.72, 10.32, 36.82], [0.5, 9.87, 35.57], [2.72, 9.42, 34.26], [0.5, 9.87, 32.99], [-1.7, 10.32, 31.67], [0.5, 9.86, 30.32], [-1.74, 10.31, 29.04], [0.42, 10.04, 27.77], [3.04, 11.66, 38.06], [0.82, 12.11, 36.82], [3.04, 11.66, 35.57], [-0.45, 3.14, 34.26], [3.04, 11.66, 32.99], [0.8, 12.11, 31.71], [3.03, 11.66, 30.46], [0.83, 12.13, 29.22], [3.02, 11.69, 28.02], [-0.13, 5.38, 38.06], [-2.35, 5.83, 36.82], [-0.13, 5.38, 35.57], [2.09, 4.93, 34.26], [-0.13, 5.38, 32.99], [-2.34, 5.84, 31.71], [-0.08, 5.43, 30.33], [-2.35, 5.83, 29.19], [-0.38, 5.29, 27.68], [2.41, 7.18, 38.06], [0.19, 7.62, 36.82], [2.41, 7.18, 35.57], [4.62, 6.73, 34.26], [2.41, 7.18, 32.99], [0.19, 7.63, 31.66], [2.39, 7.15, 30.32], [0.19, 7.61, 28.97], [2.52, 7.32, 27.79], [4.94, 8.97, 38.06], [2.72, 9.42, 36.82], [4.94, 8.97, 35.57], [-4.25, 8.52, 34.26], [4.94, 8.97, 32.99], [2.72, 9.41, 31.68], [4.92, 8.96, 30.35], [2.71, 9.46, 29.07], [5.07, 9.11, 27.76], [1.77, 2.69, 38.06], [-0.45, 3.14, 36.82], [1.77, 2.69, 35.57], [-1.72, 10.32, 34.26], [1.77, 2.69, 32.99], [-0.44, 3.14, 31.7], [1.79, 2.7, 30.38], [-0.45, 3.17, 29.17], [1.62, 2.6, 27.94], [-1.4, 12.56, 38.06], [2.09, 4.93, 36.82], [-1.4, 12.56, 35.57], [0.82, 12.11, 34.26], [-1.4, 12.56, 32.99], [2.09, 4.94, 31.68], [-1.43, 12.55, 30.32], [2.1, 4.93, 28.81], [-1.08, 12.57, 27.65], [1.14, 14.35, 38.06], [4.63, 6.73, 36.82], [1.14, 14.35, 35.57], [-2.35, 5.83, 34.26], [1.14, 14.35, 32.99], [4.62, 6.72, 31.67], [1.14, 14.36, 30.41], [4.64, 6.72, 29.11], [1.2, 14.37, 27.85]], "largest_force_eV_per_A": 0.063}, "run_times": ["structure search with the learned potential PET-MAD and D3 (201 atoms): 401 s on 16 vCPUs (AMD EPYC).", "r²SCAN+rVV10 potentials and edges of a bulk crystal in our DFT code (12 atoms): 5 s on 16 vCPUs (AMD EPYC).", "HSE06 band edges of a bulk crystal in our DFT code (12 atoms): 12 s on 16 vCPUs (AMD EPYC).", "r²SCAN+rVV10 relaxation of a slab in our DFT code, 3 runs (81 to 201 atoms): 90 to 530 s each on 16 vCPUs (AMD EPYC, Intel Xeon).", "r²SCAN+rVV10 single point of a slab in our DFT code (201 atoms): 208 s on 60 vCPUs (Intel Xeon).", "r²SCAN+rVV10 single point of a slab in our DFT code, 2 runs (81 to 120 atoms): 135 to 152 s each on 16 vCPUs (Intel Xeon)."]}